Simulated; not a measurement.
{"formula": "Rb4EuI6", "space_group": "R-3c", "property": "magnetic ground state among collinear orders", "method": {"name": "r²SCAN+rVV10", "program": "dft", "known_error": "On compounds whose moments are Eu's in our tests, it told rightly whether a magnet has a net moment or is an antiferromagnet in 40 of 65, gave a net moment to 25 of the 51 antiferromagnets, and gave moments to all 6 that have no magnetic order."}, "notes": ["The moments are spins alone, and a site's is that within a sphere whose radius is about 0.4 of its atom's shortest bond.", "The values with spin–orbit coupling rest on a further run, with no atom moved and the spins started along c. All the others leave it out.", "r²SCAN can make the volume of a compound of divalent Eu 5% too small.", "r²SCAN puts europium's filled 4f states too high, so the real gap may be much wider than r²SCAN's.", "With spin–orbit coupling a gap in r²SCAN+rVV10 is usually too narrow, so it needn't be nearer the real one than the gap without."], "caution": "Some of these results are doubtful; see the notes after them.", "structure": {"cell": {"a": 14.139, "c": 17.442}, "sites": [["Rb", "6a", 0, 0, 0.25], ["Rb", "18e", 0.3833, 0, 0.25], ["Eu", "6b", 0, 0, 0], ["I", "36f", 0.0342, 0.2, 0.3929]], "relaxed_in": "r²SCAN+rVV10", "starting_structure": "a guess, made by putting other elements into another crystal's structure, and relaxing or resizing it with learned potentials"}, "values": {"magnetic_order": "ferromagnetic", "kind_of_order_is_decided_in_this_method": false, "net_moment_μB_per_formula_unit": 7.0, "magnetisation_T": 0.16, "site_moments_μB": {"Eu": 6.93}, "with_spin_orbit": {"sizes_of_spin_moments_μB": {"Eu": 6.9}, "net_spin_moment_μB_per_formula_unit": 6.98}, "without_it_on_the_same_k_points": {"sizes_of_spin_moments_μB": {"Eu": 6.93}, "net_spin_moment_μB_per_formula_unit": 7.0}, "list_of_orders": [{"order": "parallel spins", "energy_meV_per_magnetic_atom": 0}, {"order": "spins opposed in half of the Eu–Eu pairs at 8.67 Å", "energy_meV_per_magnetic_atom": 0.0}, {"order": "spins opposed in 2/3 of the Eu–Eu pairs at 8.67 Å", "energy_meV_per_magnetic_atom": 0.1}, {"order": "spins opposed in 1/3 of the Eu–Eu pairs at 8.67 Å", "energy_meV_per_magnetic_atom": 0.1}, {"order": "spins opposed in all of the Eu–Eu pairs at 8.67 Å", "energy_meV_per_magnetic_atom": 0.1}]}, "ground_state": {"method": "r²SCAN+rVV10", "program": "dft", "energy_above_hull_meV_per_atom": 0}, "notes_on_the_results": {"notes": ["By their coarse meshes of k-points, the list's energies can be several meV off.", "The magnetic order is undecided, since the lowest states are too close to rank with confidence. One of them has opposed spins and no net moment, and the values are for another. The spins lie 8.7 Å or more apart and hardly couple, so they would be paramagnetic at all but the lowest temperatures.", "This is the lowest state found from five collinear starts. The list's distances and energies, per Eu, are from rougher runs with fewer k-points, on the structure relaxed from parallel spins. An order that turns over less often, as with two layers up and two down, lies closer to parallel spins, at 0.0 meV per Eu with the full k-points, but isn't counted as the best other state.", "The ground state's band edges weren't searched for again with spin–orbit coupling, so its gap with that may be too wide."]}}